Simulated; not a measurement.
{"material": "Fm-3m ThN(110) on R3c BaB₂O₄(11-20)", "family": "metals on semiconductors and insulators", "design": {"substrate": "BaB2O4", "film": "ThN", "fit": 1}, "method": "One abrupt interface between two stoichiometric slabs in vacuum, at 0 K, with the film strained to the substrate. Indices are on the axes of each space group's standard setting. Each crystal was relaxed beforehand in r²SCAN+rVV10 in VASP. The learned potential PET-MAD ranked its faces and endings, and with D3 chose the arrangement, and but for magnetic metals and some other magnets set the film's thinning and inner displacements and each slab's far face, which DFT holds as they are. r²SCAN+rVV10 in our DFT code (PAW, 480 eV, dipole correction) relaxed up to 6 Å on each side of the interface, and the same atoms of each slab alone, for up to three pairs of endings. The values are those of the pair with the highest work of separation less the cost of its two cuts, which is the potential's less what the bare slabs gain in DFT. Band edges are those of the unstrained bulk crystals in HSE06, plus any spin–orbit shift from r²SCAN in VASP, lined up by the atoms' potentials in each slab's middle, and followed to the interface along any field there.", "check_against_measurements": {"summary": "The barriers were compared with published measurements on 249 pairs, whatever face was measured and with a pair's two barriers related by its measured gap, and were 0.45 eV off for electrons and 0.53 for holes (root mean square), with the largest misses on wide gaps. Their differences between two substrates under one metal beat predicting none, though for electrons only narrowly without the gaps of over 5 eV, but those between two metals on one substrate didn't: they were 0.44 eV off against 0.38, though 70% of those measured at 0.2 eV or more had the right sign. The works were compared with those of 62 pairs, mostly from liquid drops on ceramics or glass and then raised by 28% (the median by which the solid metals' calculated surface energies exceed their liquids' measured surface tensions), and were 0.76 J/m² too high on average, most of all on nitrides, SiC and diamond, and their differences were worse than predicting none (1.04 against 0.54 J/m²). The dipole is unchecked. Where two metals' barriers were calculated to differ by 0.65 eV or more, the measured difference was typically a third of that, so a ranking of metals is the calculation's, and may not hold in real contacts. The 25 electron barriers that were calculated at 0.6 eV or less, with 1.5 eV or more for holes, were 0.5 eV too low on average. About a fifth of the library was added after this comparison: most of its magnets, ordered alloys and semimetals, every crystal of over 24 atoms, and those with Pr, Nd or a noble gas. Eleven electron barriers with those metals, seven of them Cr's, were then 0.77 eV off, or 0.43 without Cr on BN, which was 2.2 eV too low. Three more were stopped unfinished.", "properties": {"electron barrier": {"bar": "missed, with an error in a change of substrate of 0.63 eV, against a bar of 0.40 and 1.31 for predicting no change", "least_change_taken_as_resolved": "0.65 eV"}, "hole barrier": {"bar": "missed, with an error in a change of substrate of 0.80 eV, against a bar of 0.40 and 1.71 for predicting no change", "least_change_taken_as_resolved": "0.8 eV"}}, "failed": {"a barrier's change between two metals on one substrate": "an error of 0.44 eV, against a bar of 0.40 and 0.38 for predicting no change", "work of separation": "an error in a change of 1.04 J/m², against a bar of 0.45 and 0.54 for predicting no change"}}, "known_limit": "Against measurements of liquid metals on crystals with a gap, this method's works of separation did worse than predicting no change. They are those of ideal, clean faces, and can be many times the measured ones, above all on diamond, SiC and nitrides.", "warnings": ["Only those faces of BaB₂O₄ that have small cells were tried, so it may have one of lower energy.", "Nothing tests how far the two crystals would react in time, or whether this interface could be grown. Other faces, endings or oxygen contents can give very different values."], "caution": "Some of these results are doubtful; see the notes after them.", "substrate": {"formula": "BaB2O4", "space_group": "R3c", "lattice_lengths_A": [12.534, 12.534, 12.445], "face": "(11-20)", "cells_in_the_ending": 1, "outer_planes_before_relaxing": "O₂, Ba₂O at 0.5 Å, BaO at 0.9 Å, B₂O₂ at 1.3 Å", "on_the_relaxed_bare_face": "each element's outermost atom lies at a depth of 0.0 Å for O, 0.4 Å for Ba and 1.2 Å for B", "hse06_gap_eV": 6.72, "r2scan_rvv10_gap_without_spin_orbit_coupling_eV": 5.47, "spin_orbit_coupling_included": true, "bare_ionisation_energy_eV": 6.66, "bare_electron_affinity_eV": -0.06}, "film": {"formula": "ThN", "space_group": "Fm-3m", "lattice_lengths_A": [5.16, 5.16, 5.16], "face": "(110)", "cells_in_the_ending": 1, "outer_planes_before_relaxing": "ThN, ThN at 1.8 Å", "on_the_relaxed_bare_face": "each element's outermost atom lies at a depth of 0.0 Å for Th and 0.3 Å for N", "note": "The lattice lengths are the unstrained crystal's, and the bare levels the strained film's.", "bare_work_function_eV": 3.0}, "fit": "10 cells of ThN(110) on 2 of BaB₂O₄(11-20), with [1-1-2] along [0001], in 180.1 Å² and 392 atoms; the film is strained by −1.5% and −2.9% in the plane and +2.3% along its normal", "values": {"electron_barrier_eV": 1.13, "hole_barrier_eV": 5.6, "work_of_separation_J_per_m2": 1.02, "shortest_distance_across_A": 2.48, "interface_dipole_eV": 1.94}, "standard_errors": {}, "definitions": {"electron_barrier_eV": "The substrate's conduction edge less the Fermi level.", "hole_barrier_eV": "The Fermi level less the substrate's valence edge.", "work_of_separation_J_per_m2": "The energy to part the interface into two relaxed slabs, with the film still strained.", "shortest_distance_across_A": "The shortest distance between an atom of the substrate and one of the film.", "interface_dipole_eV": "How far joining raises the film's levels against the substrate's, from where a common vacuum level puts them."}, "search": ["the learned potential PET-MAD, with D3's dispersion, relaxed 32 placings, and has a work of separation of 1.27 J/m² for this one", "BaB₂O₄ ends, before relaxing and in one cell of its face, in O₂, Ba₂O at 0.5 Å, BaO at 0.9 Å, B₂O₂ at 1.3 Å", "ThN ends, before relaxing and in one cell of its face, in ThN, ThN at 1.8 Å"], "other_endings": [], "bonding": "shortest distance across 2.48 Å (Th–O, the film's atom first); contacts within 1.17 times their covalent radii and 0.7 Å of both atoms' shortest: Th–O 7.2 per nm² at 2.48–3.04 Å, N–Ba 4.4 per nm² at 2.69–3.04 Å, Th–Ba 2.2 per nm² at 3.11–3.54 Å", "structure": {"cell_A": [[6.19, 10.797, 0.0], [-10.492, 10.797, 0.0], [0.0, 0.0, 44.8]], "symbols": "O O Ba Ba O O Ba B B O O B O O B O B O O B O O B O O B O B O O B O O B B Ba O O Ba Ba O O O O Ba Ba O O Ba B B O O B O O B O B O O B O O B O O B O B O O B O O B B Ba O O Ba Ba O O O O Ba Ba O O Ba B B O O B O O B O B O O B O O B O O B O B O O B O O B B Ba O O Ba Ba O O O O Ba Ba O O Ba B B O O B O O B O B O O B O O B O O B O B O O B O O B B Ba O O Ba Ba O O O O Ba Ba O O Ba B B O O B O O B O B O O B O O B O O B O B O O B O O B B Ba O O Ba Ba O O O O Ba Ba O O Ba B B O O B O O B O B O O B O O B O O B O B O O B O O B B Ba O O Ba Ba O O Th N Th N Th N Th N Th N Th N Th N Th N Th N Th N Th N Th N Th N Th N Th N Th N Th N Th N Th N Th N Th N Th N Th N Th N Th N Th N Th N Th N Th N Th N Th N Th N Th N Th N Th N Th N Th N Th N Th N Th N Th N Th N Th N Th N Th N Th N Th N Th N Th N Th N Th N Th N Th N Th N Th N Th N Th N Th N Th N Th N Th N Th N Th N Th N Th N Th N Th N Th N Th N Th N", "substrate_atoms": 252, "positions_from_the_learned_potential_A": [[-4.91, 19.23, 7.15], [-8.96, 10.65, 7.54], [-0.64, 7.1, 7.58], [-3.99, 13.91, 7.88], [-4.97, 16.23, 7.85], [-6.41, 13.04, 8.21], [-6.49, 10.38, 8.19], [-5.1, 19.59, 8.37], [-9.36, 11.14, 8.67], [-8.44, 14.35, 8.39], [3.41, 6.45, 8.46], [-5.85, 16.66, 8.73], [0.0, 1.17, 8.9], [0.05, 4.83, 8.69], [-7.31, 13.71, 8.91], [4.32, 9.53, 8.89], [1.16, 4.28, 9.17], [1.54, 7.83, 9.1], [-4.16, 19.16, 9.39], [2.64, 7.14, 9.39], [-8.56, 10.88, 9.83], [-5.54, 16.53, 10.12], [-2.47, 12.52, 10.15], [-7.17, 13.8, 10.32], [-3.53, 13.3, 10.32], [4.14, 9.82, 10.25], [1.42, 4.38, 10.56], [-4.24, 19.46, 10.74], [3.01, 10.38, 10.66], [3.11, 7.09, 10.74], [-8.78, 11.44, 11.09], [0.56, 1.45, 11.2], [5.17, 9.48, 11.13], [-6.24, 17.18, 11.15], [-8.04, 14.47, 11.19], [-3.2, 16.15, 11.54], [-1.25, 8.18, 11.64], [-8.0, 11.24, 12.13], [1.28, 8.72, 12.04], [-5.52, 12.62, 12.09], [-5.79, 17.12, 12.39], [-7.87, 14.38, 12.5], [-3.7, 14.38, 13.36], [0.54, 6.33, 13.47], [0.79, 1.94, 13.78], [-5.07, 19.64, 13.83], [-3.98, 11.31, 13.96], [2.94, 8.19, 14.28], [3.07, 5.41, 14.32], [-3.88, 14.59, 14.65], [0.09, 6.5, 14.7], [0.98, 9.45, 14.71], [-5.97, 12.33, 14.77], [-4.74, 11.66, 14.98], [-1.1, 7.15, 15.02], [-1.13, 10.52, 15.14], [2.12, 8.76, 15.16], [-4.98, 15.26, 15.19], [0.0, 9.97, 15.56], [-7.88, 13.54, 15.58], [-2.95, 14.09, 15.59], [-6.79, 12.83, 15.79], [0.85, 6.03, 15.81], [-4.4, 11.43, 16.32], [-3.69, 18.23, 16.34], [2.3, 8.69, 16.54], [-4.78, 18.94, 16.55], [-5.24, 15.37, 16.57], [0.26, 9.86, 16.94], [-3.12, 14.16, 16.97], [-6.37, 15.91, 16.99], [-6.35, 12.55, 17.11], [0.51, 6.26, 17.15], [-0.72, 6.93, 17.36], [-4.27, 14.85, 17.42], [-5.15, 11.9, 17.43], [1.37, 9.19, 17.48], [-2.18, 10.81, 17.82], [-0.16, 2.79, 17.85], [1.27, 5.91, 18.17], [-8.16, 14.24, 18.3], [3.88, 7.33, 18.35], [-4.71, 11.73, 18.66], [1.55, 8.98, 18.77], [-4.77, 19.78, 19.63], [-8.88, 11.73, 19.74], [-0.27, 7.5, 19.83], [-3.98, 14.16, 20.0], [-5.1, 16.56, 20.29], [-6.66, 13.47, 21.4], [-6.47, 10.86, 20.39], [-4.97, 19.84, 20.94], [-9.45, 11.83, 20.92], [1.95, 4.08, 21.07], [3.46, 6.78, 21.23], [-5.88, 16.78, 21.3], [-0.07, 1.87, 21.13], [-0.16, 5.17, 20.9], [-7.77, 14.04, 21.84], [4.46, 9.76, 21.51], [0.83, 4.7, 21.61], [1.42, 7.65, 22.08], [-4.13, 19.2, 21.89], [2.58, 7.06, 22.28], [-8.97, 11.18, 22.09], [-5.64, 16.23, 22.61], [-2.43, 13.01, 22.62], [-8.23, 13.8, 23.19], [-3.53, 13.72, 22.82], [4.16, 9.77, 22.89], [0.78, 4.76, 23.02], [-4.26, 19.34, 23.29], [3.05, 10.37, 23.3], [3.02, 6.66, 23.59], [-9.54, 11.37, 23.35], [-0.29, 1.23, 23.42], [5.06, 9.14, 23.75], [-6.39, 16.58, 23.72], [1.22, 3.71, 23.82], [-3.2, 16.18, 23.96], [-1.58, 8.46, 24.27], [-8.98, 10.98, 24.5], [0.84, 9.13, 24.09], [-5.81, 13.22, 23.86], [-6.04, 16.04, 24.91], [0.65, 3.4, 24.97], [-2.76, 8.43, 7.15], [-0.62, 10.65, 7.54], [-2.79, 17.9, 7.58], [-1.84, 3.11, 7.88], [-2.82, 5.43, 7.85], [1.93, 13.04, 8.21], [1.86, 10.38, 8.19], [-2.95, 8.79, 8.37], [-1.02, 11.14, 8.67], [-0.1, 14.35, 8.39], [-4.93, 6.45, 8.46], [-3.7, 5.87, 8.73], [-2.15, 11.97, 8.9], [-2.11, 15.63, 8.69], [1.03, 13.71, 8.91], [-4.02, 9.53, 8.89], [-0.99, 15.08, 9.17], [-6.8, 7.83, 9.1], [-2.01, 8.36, 9.39], [-5.7, 7.14, 9.39], [-0.22, 10.88, 9.83], [-3.39, 5.73, 10.12], [-0.31, 1.73, 10.15], [1.18, 13.8, 10.32], [-1.38, 2.5, 10.32], [-4.2, 9.82, 10.25], [-0.73, 15.18, 10.56], [-2.09, 8.66, 10.74], [-5.33, 10.38, 10.66], [-5.23, 7.09, 10.74], [-0.44, 11.44, 11.09], [-1.59, 12.25, 11.2], [-3.17, 9.48, 11.13], [-4.09, 6.38, 11.15], [0.3, 14.47, 11.19], [-1.05, 5.35, 11.54], [-3.4, 18.97, 11.64], [0.34, 11.24, 12.13], [-7.06, 8.72, 12.04], [2.82, 12.62, 12.09], [-3.63, 6.33, 12.39], [0.47, 14.38, 12.5], [-1.54, 3.58, 13.36], [-1.61, 17.12, 13.47], [-1.36, 12.73, 13.78], [-2.92, 8.84, 13.83], [4.36, 11.31, 13.96], [-5.41, 8.19, 14.28], [0.92, 16.21, 14.32], [-1.73, 3.79, 14.65], [-2.06, 17.29, 14.7], [-7.36, 9.45, 14.71], [2.38, 12.33, 14.77], [3.61, 11.66, 14.98], [-3.26, 17.95, 15.02], [-9.47, 10.52, 15.14], [-6.22, 8.76, 15.16], [-2.83, 4.46, 15.19], [-8.34, 9.97, 15.56], [0.46, 13.54, 15.58], [-0.79, 3.3, 15.59], [1.55, 12.83, 15.79], [-1.3, 16.83, 15.81], [3.94, 11.43, 16.32], [-1.54, 7.43, 16.34], [-6.04, 8.69, 16.54], [-2.63, 8.14, 16.55], [-3.09, 4.58, 16.57], [-8.08, 9.86, 16.94], [-0.97, 3.36, 16.97], [-4.22, 5.12, 16.99], [1.99, 12.55, 17.11], [-1.64, 17.06, 17.15], [-2.87, 17.73, 17.36], [-2.11, 4.05, 17.42], [3.19, 11.9, 17.43], [-6.97, 9.19, 17.48], [6.16, 10.81, 17.82], [-2.31, 13.59, 17.85], [-0.88, 16.71, 18.17], [0.18, 14.24, 18.3], [-4.46, 7.33, 18.35], [3.63, 11.73, 18.66], [-6.79, 8.98, 18.77], [-2.62, 8.98, 19.63], [-0.54, 11.73, 19.74], [-2.44, 18.14, 19.93], [-1.96, 3.42, 19.87], [-3.16, 5.87, 20.36], [1.91, 13.47, 20.87], [2.09, 10.85, 20.49], [-2.89, 9.19, 20.89], [-0.93, 11.89, 20.98], [-0.03, 14.8, 21.06], [-5.25, 6.96, 20.92], [-4.12, 6.16, 21.2], [-2.14, 12.51, 21.34], [-2.14, 15.92, 21.34], [1.06, 14.11, 21.63], [-3.97, 9.94, 21.32], [-0.98, 15.5, 21.79], [-6.92, 8.48, 21.74], [-2.11, 8.64, 21.97], [-5.89, 7.7, 21.92], [-0.16, 11.47, 22.13], [-4.05, 5.74, 22.55], [-0.68, 2.07, 22.37], [1.13, 14.12, 23.04], [-1.58, 3.02, 22.55], [-4.19, 10.34, 22.63], [-0.66, 15.69, 23.17], [-2.31, 9.03, 23.32], [-5.3, 10.99, 22.93], [-5.31, 7.62, 23.21], [-0.35, 12.01, 23.43], [-1.48, 12.8, 23.62], [-3.26, 10.0, 23.61], [-4.34, 6.69, 23.54], [0.28, 14.89, 23.81], [-1.52, 5.88, 23.04], [-3.34, 18.88, 24.14], [0.5, 11.77, 24.43], [-6.81, 9.46, 24.26], [3.27, 12.75, 24.42], [-3.59, 6.73, 24.6], [0.31, 14.88, 25.14], [2.22, 10.01, 37.65], [4.5, 11.08, 37.39], [3.76, 12.7, 35.88], [1.48, 11.63, 36.0], [2.21, 10.0, 34.0], [4.5, 11.08, 33.98], [3.76, 12.7, 32.2], [1.47, 11.62, 32.2], [2.24, 10.03, 30.42], [4.52, 11.14, 30.39], [3.82, 12.76, 28.47], [1.45, 11.67, 28.44], [2.41, 10.04, 26.97], [4.65, 11.23, 26.87], [0.74, 13.24, 37.65], [-3.16, 3.52, 37.39], [-3.91, 5.14, 35.88], [-0.0, 14.86, 36.0], [0.73, 13.24, 34.0], [-3.17, 3.52, 33.98], [-3.91, 5.14, 32.2], [-0.01, 14.86, 32.2], [0.74, 13.23, 30.35], [-3.16, 3.53, 30.37], [-3.88, 5.07, 28.48], [0.03, 14.77, 28.29], [0.45, 12.99, 26.62], [-2.84, 3.6, 26.87], [-0.88, 4.61, 37.65], [1.41, 5.68, 37.39], [0.67, 7.3, 35.88], [-1.62, 6.23, 36.0], [-0.88, 4.61, 34.0], [1.41, 5.68, 33.98], [0.66, 7.3, 32.2], [-1.62, 6.22, 32.2], [-0.88, 4.61, 30.39], [1.4, 5.69, 30.36], [0.62, 7.33, 28.5], [-1.68, 6.28, 28.32], [-0.75, 4.65, 26.68], [1.48, 5.74, 27.06], [-0.74, 16.48, 37.65], [-4.64, 6.76, 37.39], [-5.38, 8.38, 35.88], [-1.48, 18.1, 36.0], [-0.75, 16.48, 34.0], [-4.65, 6.76, 33.98], [-5.39, 8.38, 32.2], [-1.49, 18.1, 32.2], [-0.73, 16.5, 30.4], [-4.65, 6.77, 30.33], [-5.47, 8.45, 28.46], [-1.55, 18.15, 28.36], [-0.73, 16.48, 26.77], [-4.73, 6.75, 27.14], [-2.36, 7.85, 37.65], [-0.07, 8.92, 37.39], [-0.81, 10.54, 35.88], [-3.1, 9.47, 36.0], [-2.36, 7.84, 34.0], [-0.07, 8.92, 33.98], [-0.82, 10.54, 32.2], [-3.1, 9.46, 32.2], [-2.4, 7.82, 30.33], [-0.07, 8.91, 30.41], [-0.82, 10.43, 28.56], [-3.1, 9.4, 28.34], [-2.62, 7.71, 26.48], [0.29, 9.09, 26.98], [-8.41, 8.93, 37.65], [-6.12, 10.0, 37.39], [-6.86, 11.62, 35.88], [-9.15, 10.55, 36.0], [-8.42, 8.92, 34.0], [-6.13, 10.0, 33.98], [-6.87, 11.62, 32.2], [-9.16, 10.54, 32.2], [-8.44, 8.93, 30.32], [-6.13, 10.01, 30.38], [-6.84, 11.54, 28.39], [-9.14, 10.59, 28.29], [-2.82, 19.47, 26.54], [-5.8, 10.13, 26.79], [-3.84, 11.09, 37.65], [-1.55, 12.16, 37.39], [-2.29, 13.78, 35.88], [-4.58, 12.71, 36.0], [-3.84, 11.08, 34.0], [-1.55, 12.16, 33.98], [-2.29, 13.78, 32.2], [-4.58, 12.7, 32.2], [-3.85, 11.07, 30.36], [-1.55, 12.12, 30.37], [-2.3, 13.79, 28.59], [-4.54, 12.61, 28.44], [-3.72, 11.07, 26.58], [-1.57, 12.11, 27.07], [0.6, 1.37, 37.65], [-7.6, 13.24, 37.39], [2.15, 4.06, 35.88], [-0.14, 2.99, 36.0], [0.6, 1.37, 34.0], [-7.6, 13.24, 33.98], [2.14, 4.06, 32.2], [-0.14, 2.98, 32.2], [0.63, 1.37, 30.36], [-7.59, 13.19, 30.34], [2.17, 4.03, 28.54], [-0.07, 2.99, 28.27], [0.67, 1.34, 26.53], [-7.41, 13.29, 26.99], [-5.32, 14.32, 37.65], [-3.03, 15.4, 37.39], [-3.77, 17.02, 35.88], [-6.06, 15.94, 36.0], [-5.32, 14.32, 34.0], [-3.03, 15.4, 33.98], [-3.77, 17.02, 32.2], [-6.06, 15.94, 32.2], [-5.33, 14.3, 30.41], [-3.01, 15.39, 30.42], [-3.78, 16.98, 28.63], [-6.13, 16.05, 28.38], [-5.22, 14.34, 26.91], [-2.97, 15.45, 26.92], [3.7, 6.77, 37.65], [-4.51, 18.64, 37.39], [5.24, 9.46, 35.88], [2.96, 8.39, 36.0], [3.69, 6.76, 34.0], [-4.51, 18.64, 33.98], [5.24, 9.46, 32.2], [2.95, 8.38, 32.2], [3.68, 6.77, 30.4], [-4.53, 18.65, 30.39], [5.25, 9.53, 28.6], [2.96, 8.32, 28.48], [3.64, 6.75, 26.69], [-4.72, 18.52, 27.04]], "relaxed_positions_A": [[-4.91, 19.23, 7.15], [-8.96, 10.65, 7.54], [-0.64, 7.1, 7.58], [-3.99, 13.91, 7.88], [-4.97, 16.23, 7.85], [-6.41, 13.04, 8.21], [-6.49, 10.38, 8.19], [-5.1, 19.59, 8.37], [-9.36, 11.14, 8.67], [-8.44, 14.35, 8.39], [3.41, 6.45, 8.46], [-5.85, 16.66, 8.73], [0.0, 1.17, 8.9], [0.05, 4.83, 8.69], [-7.31, 13.71, 8.91], [4.32, 9.53, 8.89], [1.16, 4.28, 9.17], [1.54, 7.83, 9.1], [-4.16, 19.16, 9.39], [2.64, 7.14, 9.39], [-8.56, 10.88, 9.83], [-5.54, 16.53, 10.12], [-2.47, 12.52, 10.15], [-7.17, 13.8, 10.32], [-3.53, 13.3, 10.32], [4.14, 9.82, 10.25], [1.42, 4.38, 10.56], [-4.24, 19.46, 10.74], [3.01, 10.38, 10.66], [3.11, 7.09, 10.74], [-8.78, 11.44, 11.09], [0.56, 1.45, 11.2], [5.17, 9.48, 11.13], [-6.24, 17.18, 11.15], [-8.04, 14.47, 11.19], [-3.2, 16.15, 11.54], [-1.25, 8.18, 11.64], [-8.0, 11.24, 12.13], [1.28, 8.72, 12.04], [-5.52, 12.62, 12.09], [-5.79, 17.12, 12.39], [-7.87, 14.38, 12.5], [-3.7, 14.38, 13.36], [0.54, 6.33, 13.47], [0.79, 1.94, 13.78], [-5.07, 19.64, 13.83], [-3.98, 11.31, 13.96], [2.94, 8.19, 14.28], [3.07, 5.41, 14.32], [-3.88, 14.59, 14.65], [0.09, 6.5, 14.7], [0.98, 9.45, 14.71], [-5.97, 12.33, 14.77], [-4.74, 11.66, 14.98], [-1.1, 7.15, 15.02], [-1.13, 10.52, 15.14], [2.12, 8.76, 15.16], [-4.98, 15.26, 15.19], [0.0, 9.97, 15.56], [-7.88, 13.54, 15.58], [-2.95, 14.09, 15.59], [-6.79, 12.83, 15.79], [0.85, 6.03, 15.81], [-4.4, 11.43, 16.32], [-3.69, 18.23, 16.34], [2.3, 8.69, 16.54], [-4.78, 18.94, 16.55], [-5.24, 15.37, 16.57], [0.26, 9.86, 16.94], [-3.12, 14.16, 16.97], [-6.37, 15.91, 16.99], [-6.35, 12.55, 17.11], [0.51, 6.26, 17.15], [-0.72, 6.93, 17.36], [-4.27, 14.85, 17.42], [-5.15, 11.9, 17.43], [1.37, 9.19, 17.48], [-2.18, 10.81, 17.82], [-0.16, 2.79, 17.85], [1.27, 5.91, 18.17], [-8.16, 14.24, 18.3], [3.88, 7.33, 18.35], [-4.71, 11.73, 18.66], [1.55, 8.98, 18.77], [-4.77, 19.78, 19.63], [-8.88, 11.73, 19.74], [-0.3, 7.56, 19.99], [-4.01, 14.09, 20.23], [-4.93, 16.56, 20.07], [-6.91, 13.71, 21.35], [-6.49, 10.9, 20.46], [-4.94, 19.82, 20.95], [-9.41, 11.78, 20.94], [1.65, 4.32, 21.11], [3.67, 6.79, 21.0], [-5.67, 16.8, 21.13], [-0.12, 1.66, 21.14], [-0.54, 5.28, 20.99], [-8.01, 14.26, 21.83], [4.46, 9.63, 21.59], [0.49, 4.89, 21.69], [1.6, 7.64, 21.81], [-4.01, 19.23, 21.84], [2.73, 6.99, 22.01], [-8.8, 11.22, 22.08], [-5.4, 16.3, 22.42], [-2.42, 12.87, 22.75], [-8.49, 13.98, 23.15], [-3.56, 13.51, 22.97], [4.15, 9.4, 22.97], [0.42, 4.93, 23.11], [-4.13, 19.2, 23.25], [2.99, 9.84, 23.44], [3.07, 6.45, 23.28], [-9.35, 11.3, 23.36], [-0.18, 0.97, 23.43], [5.1, 8.74, 23.74], [-6.27, 16.5, 23.5], [0.94, 3.83, 23.81], [-3.16, 16.0, 24.2], [-1.42, 8.84, 24.27], [-8.68, 11.01, 24.47], [0.84, 7.65, 24.45], [-6.24, 12.99, 24.06], [-5.96, 15.99, 24.7], [0.36, 3.39, 24.91], [-2.76, 8.43, 7.15], [-0.62, 10.65, 7.54], [-2.79, 17.9, 7.58], [-1.84, 3.11, 7.88], [-2.82, 5.43, 7.85], [1.93, 13.04, 8.21], [1.86, 10.38, 8.19], [-2.95, 8.79, 8.37], [-1.02, 11.14, 8.67], [-0.1, 14.35, 8.39], [-4.93, 6.45, 8.46], [-3.7, 5.87, 8.73], [-2.15, 11.97, 8.9], [-2.11, 15.63, 8.69], [1.03, 13.71, 8.91], [-4.02, 9.53, 8.89], [-0.99, 15.08, 9.17], [-6.8, 7.83, 9.1], [-2.01, 8.36, 9.39], [-5.7, 7.14, 9.39], [-0.22, 10.88, 9.83], [-3.39, 5.73, 10.12], [-0.31, 1.73, 10.15], [1.18, 13.8, 10.32], [-1.38, 2.5, 10.32], [-4.2, 9.82, 10.25], [-0.73, 15.18, 10.56], [-2.09, 8.66, 10.74], [-5.33, 10.38, 10.66], [-5.23, 7.09, 10.74], [-0.44, 11.44, 11.09], [-1.59, 12.25, 11.2], [-3.17, 9.48, 11.13], [-4.09, 6.38, 11.15], [0.3, 14.47, 11.19], [-1.05, 5.35, 11.54], [-3.4, 18.97, 11.64], [0.34, 11.24, 12.13], [-7.06, 8.72, 12.04], [2.82, 12.62, 12.09], [-3.63, 6.33, 12.39], [0.47, 14.38, 12.5], [-1.54, 3.58, 13.36], [-1.61, 17.12, 13.47], [-1.36, 12.73, 13.78], [-2.92, 8.84, 13.83], [4.36, 11.31, 13.96], [-5.41, 8.19, 14.28], [0.92, 16.21, 14.32], [-1.73, 3.79, 14.65], [-2.06, 17.29, 14.7], [-7.36, 9.45, 14.71], [2.38, 12.33, 14.77], [3.61, 11.66, 14.98], [-3.26, 17.95, 15.02], [-9.47, 10.52, 15.14], [-6.22, 8.76, 15.16], [-2.83, 4.46, 15.19], [-8.34, 9.97, 15.56], [0.46, 13.54, 15.58], [-0.79, 3.3, 15.59], [1.55, 12.83, 15.79], [-1.3, 16.83, 15.81], [3.94, 11.43, 16.32], [-1.54, 7.43, 16.34], [-6.04, 8.69, 16.54], [-2.63, 8.14, 16.55], [-3.09, 4.58, 16.57], [-8.08, 9.86, 16.94], [-0.97, 3.36, 16.97], [-4.22, 5.12, 16.99], [1.99, 12.55, 17.11], [-1.64, 17.06, 17.15], [-2.87, 17.73, 17.36], [-2.11, 4.05, 17.42], [3.19, 11.9, 17.43], [-6.97, 9.19, 17.48], [6.16, 10.81, 17.82], [-2.31, 13.59, 17.85], [-0.88, 16.71, 18.17], [0.18, 14.24, 18.3], [-4.46, 7.33, 18.35], [3.63, 11.73, 18.66], [-6.79, 8.98, 18.77], [-2.62, 8.98, 19.63], [-0.54, 11.73, 19.74], [-2.42, 18.05, 20.0], [-2.02, 3.38, 19.98], [-3.82, 5.35, 19.96], [1.91, 13.31, 20.83], [2.09, 10.7, 20.71], [-2.84, 9.32, 20.9], [-0.89, 11.89, 21.02], [-0.07, 14.59, 21.0], [-5.52, 6.77, 20.81], [-4.36, 5.97, 20.98], [-2.12, 12.45, 21.42], [-2.17, 15.73, 21.16], [1.09, 14.02, 21.56], [-3.94, 10.09, 21.26], [-1.02, 15.36, 21.67], [-6.93, 8.52, 21.64], [-1.99, 8.91, 21.94], [-5.87, 7.76, 21.74], [-0.05, 11.51, 22.12], [-3.8, 5.99, 22.25], [-0.7, 1.75, 22.39], [1.26, 14.27, 22.94], [-1.73, 2.55, 22.57], [-4.19, 10.44, 22.59], [-0.69, 15.67, 23.0], [-2.16, 9.29, 23.3], [-5.35, 10.99, 22.9], [-5.0, 7.93, 22.82], [-0.22, 11.96, 23.47], [-1.42, 12.66, 23.7], [-3.23, 10.17, 23.56], [-4.05, 6.99, 23.2], [0.32, 15.0, 23.68], [-2.44, 4.65, 24.02], [-3.13, 18.82, 24.04], [0.71, 11.8, 24.42], [-6.69, 9.23, 24.29], [3.49, 12.08, 24.62], [-3.42, 7.01, 24.34], [0.38, 15.11, 25.0], [2.3, 10.05, 37.7], [4.59, 11.13, 37.43], [3.85, 12.75, 35.92], [1.56, 11.67, 36.05], [2.3, 10.05, 34.04], [4.59, 11.13, 34.03], [3.84, 12.75, 32.24], [1.55, 11.67, 32.24], [2.29, 10.06, 30.4], [4.58, 11.15, 30.37], [3.86, 12.79, 28.44], [1.51, 11.59, 28.41], [2.14, 9.99, 26.75], [4.71, 11.2, 26.86], [0.82, 13.29, 37.7], [-3.08, 3.57, 37.43], [-3.82, 5.19, 35.92], [0.08, 14.91, 36.05], [0.82, 13.29, 34.04], [-3.08, 3.57, 34.03], [-3.83, 5.19, 32.24], [0.08, 14.91, 32.24], [0.82, 13.29, 30.37], [-3.11, 3.56, 30.4], [-3.75, 5.12, 28.47], [0.13, 14.82, 28.35], [0.73, 13.22, 26.6], [-3.25, 3.33, 26.64], [-0.8, 4.65, 37.7], [1.49, 5.73, 37.43], [0.75, 7.35, 35.92], [-1.54, 6.27, 36.05], [-0.8, 4.65, 34.04], [1.49, 5.73, 34.03], [0.75, 7.35, 32.24], [-1.54, 6.27, 32.24], [-0.79, 4.63, 30.35], [1.52, 5.74, 30.44], [0.74, 7.34, 28.59], [-1.59, 6.39, 28.37], [-0.51, 4.78, 26.88], [1.6, 5.88, 26.8], [-0.66, 16.53, 37.7], [-4.56, 6.81, 37.43], [-5.3, 8.43, 35.92], [-1.4, 18.15, 36.05], [-0.66, 16.53, 34.04], [-4.56, 6.81, 34.03], [-5.31, 8.43, 32.24], [-1.4, 18.15, 32.24], [-0.64, 16.54, 30.39], [-4.58, 6.82, 30.29], [-5.31, 8.52, 28.41], [-1.49, 18.22, 28.37], [-0.54, 16.62, 26.77], [-4.48, 6.83, 27.03], [-2.28, 7.89, 37.7], [0.01, 8.97, 37.43], [-0.73, 10.59, 35.92], [-3.02, 9.51, 36.05], [-2.28, 7.89, 34.04], [0.01, 8.97, 34.03], [-0.73, 10.59, 32.24], [-3.02, 9.51, 32.24], [-2.31, 7.86, 30.36], [-0.03, 8.98, 30.4], [-0.8, 10.57, 28.57], [-3.05, 9.53, 28.37], [-2.39, 7.86, 26.43], [0.14, 9.01, 26.92], [-8.33, 8.97, 37.7], [-6.04, 10.05, 37.43], [-6.78, 11.67, 35.92], [-9.07, 10.59, 36.05], [-8.33, 8.97, 34.04], [-6.04, 10.05, 34.03], [-6.79, 11.67, 32.24], [-9.07, 10.59, 32.24], [-8.34, 8.96, 30.32], [-6.05, 10.04, 30.35], [-6.74, 11.61, 28.43], [-9.05, 10.56, 28.34], [-2.6, 19.58, 26.54], [-5.68, 10.22, 26.66], [-3.75, 11.13, 37.7], [-1.47, 12.21, 37.43], [-2.21, 13.83, 35.92], [-4.5, 12.75, 36.05], [-3.76, 11.13, 34.04], [-1.47, 12.21, 34.03], [-2.21, 13.83, 32.24], [-4.5, 12.75, 32.24], [-3.77, 11.14, 30.35], [-1.49, 12.22, 30.36], [-2.23, 13.89, 28.5], [-4.41, 12.65, 28.42], [-3.59, 11.17, 26.41], [-1.54, 12.2, 27.04], [0.68, 1.41, 37.7], [-7.52, 13.29, 37.43], [2.23, 4.11, 35.92], [-0.06, 3.03, 36.05], [0.68, 1.41, 34.04], [-7.52, 13.29, 34.03], [2.23, 4.11, 32.24], [-0.06, 3.03, 32.24], [0.68, 1.39, 30.35], [-7.53, 13.21, 30.37], [2.24, 4.1, 28.62], [0.02, 2.86, 28.36], [0.79, 1.4, 26.58], [-7.51, 13.25, 26.77], [-5.23, 14.37, 37.7], [-2.95, 15.45, 37.43], [-3.69, 17.07, 35.92], [-5.97, 15.99, 36.05], [-5.24, 14.37, 34.04], [-2.95, 15.45, 34.03], [-3.69, 17.07, 32.24], [-5.98, 15.99, 32.24], [-5.26, 14.36, 30.39], [-2.92, 15.45, 30.45], [-3.68, 16.97, 28.55], [-6.07, 16.17, 28.43], [-5.41, 14.3, 26.96], [-2.63, 15.62, 26.84], [3.78, 6.81, 37.7], [-4.43, 18.69, 37.43], [5.33, 9.51, 35.92], [3.04, 8.43, 36.05], [3.77, 6.81, 34.04], [-4.43, 18.69, 34.03], [5.32, 9.51, 32.24], [3.03, 8.43, 32.24], [3.77, 6.82, 30.39], [-4.45, 18.67, 30.35], [5.28, 9.55, 28.54], [3.01, 8.47, 28.37], [3.77, 6.78, 26.63], [-4.54, 18.58, 27.0]], "largest_force_eV_per_A": 0.939}, "notes_on_the_results": {"warnings": ["The joined cell has rearranged, moving an atom of O in BaB₂O₄ by 2.3 Å, and another search could end elsewhere.", "Alone, the slab of BaB₂O₄ has rearranged, moving an atom of O by 1.9 Å. Its bare levels are that slab's, and the work is measured against it.", "Relaxation hadn't settled in the joined cell (0.94 eV/Å)."]}, "run_times": ["structure search with the learned potential PET-MAD and D3 (392 atoms): 2,177 s on 16 vCPUs (AMD EPYC).", "r²SCAN+rVV10 potentials and edges of a bulk crystal in our DFT code (42 atoms): 18 s on 16 vCPUs (AMD EPYC).", "HSE06 band edges of a bulk crystal in our DFT code (42 atoms): 25 s on 60 vCPUs (AMD EPYC).", "r²SCAN+rVV10 relaxation of a slab in our DFT code, 3 runs (392 atoms): 5,303 to 13,103 s each on 60 vCPUs (AMD EPYC, Intel Xeon).", "r²SCAN+rVV10 single point of a slab in our DFT code (392 atoms): 5,720 s on 60 vCPUs (AMD EPYC).", "r²SCAN+rVV10 relaxation of a slab in our DFT code (252 atoms): 507 s on 16 vCPUs (Intel Xeon).", "r²SCAN+rVV10 single point of a slab in our DFT code (252 atoms): 640 s on 16 vCPUs (Intel Xeon).", "r²SCAN+rVV10 relaxation of a slab in our DFT code (140 atoms): 3,063 s on 16 vCPUs (Intel Xeon).", "r²SCAN+rVV10 single point of a slab in our DFT code (140 atoms): 2,321 s on 16 vCPUs (Intel Xeon)."]}